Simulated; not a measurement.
{"series": "Reactions with SiCl(CH3)3 in the gas: exchange of ligands, by its Si–Cl, at a precursor's Br", "what_changes": "the precursor, which may be a fragment of one or the product of its earlier exchanges, and may never have been made", "about": "These values are gathered from the members' own records, and the series may have further members that aren't given here. A pair of members is compared in the methods that have both. The methods disagree on it if two put it in opposite orders, each by more than any stated margin, and it's otherwise too close to tell if one is within that margin. Signs are counted likewise. A percentage is null where the mean size is within the margin. Agreement between methods doesn't show that they're right.", "quantities": [{"quantity": "the reaction's enthalpy at 298 K, in kJ/mol", "methods_and_checks": ["Single points in def2-TZVPD in PySCF, on ωB97X-D3(BJ) structures (or in a few cases ωB97X-V's) that the learned potential OrbMol-v2 proposed, with harmonic thermal terms. Each is one reaction of free molecules in the gas, which was listed by rule, and the pair may react faster in another way. Against measurements on small molecules, ωB97M-V missed three of our five marks. Its reaction enthalpies are off by 7 kJ/mol on average (8%) in 27 cases with no transition metal, which passed, and by 20 (24%) in 14 with one, which missed. Its 16 rates of abstraction are off threefold on average, which passed. Its 12 other rates are off twentyfold, and their changes between like cases by 106%, which missed. The worst are its only two of transition metals: Ti(NMe2)4 with NH3 is ten million times too slow, for no known reason, and Fe(CO)4 with H2, which changes spin, 20,000 times too fast. Its 20 activation energies are off by 7 kJ/mol (42%), which missed. In that order CCSD(T), which lacks that Ti case, is off by 6%, 16%, elevenfold, eightfold and 21%. Four more cases have no calculated rate. Nearly all the rates are of silanes and germanes, and none is of Mo, W, Ru, Rh or Ir, nor of an exchange between centres, a silylation, an addition to an oxo or a transfer of O."], "members": [{"member": "BBr3 + SiCl(CH3)3 → BBr2Cl + SiBr(CH3)3", "ωB97M-V": -8.1, "PW6B95-D3(BJ)": -7.4, "PBE0-D3(BJ)": -8.2, "r²SCAN-D4": -7.0}, {"member": "MoO2Br2 + SiCl(CH3)3 → MoO2BrCl + SiBr(CH3)3", "ωB97M-V": 7.8, "PW6B95-D3(BJ)": 9.4, "PBE0-D3(BJ)": 7.7, "r²SCAN-D4": 8.2}, {"member": "ScBr3 + SiCl(CH3)3 → ScBr2Cl + SiBr(CH3)3", "note": "Its own record has doubts.", "ωB97M-V": 3.8, "PW6B95-D3(BJ)": 4.8, "PBE0-D3(BJ)": 3.7, "r²SCAN-D4": 4.9}], "agreement": {"margin": 4.0, "all methods": {"on_each_member's_sign": {"agree": 2, "disagree": 0, "too_close_to_tell": 1}, "on_each_pair's_order": {"agree": 2, "disagree": 0, "too_close_to_tell": 1}}, "PW6B95-D3(BJ) against ωB97M-V": {"on_each_member's_sign": {"agree": 2, "disagree": 0, "too_close_to_tell": 1}, "on_each_pair's_order": {"agree": 2, "disagree": 0, "too_close_to_tell": 1}, "mean_difference": 1.1, "mean_absolute_difference_as_percent_of_the_mean_size": 16.8, "mean_absolute_difference_in_changes_between_members_as_percent_of_their_mean_size": 5.7}, "PBE0-D3(BJ) against ωB97M-V": {"on_each_member's_sign": {"agree": 2, "disagree": 0, "too_close_to_tell": 1}, "on_each_pair's_order": {"agree": 2, "disagree": 0, "too_close_to_tell": 1}, "mean_difference": -0.1, "mean_absolute_difference_as_percent_of_the_mean_size": 1.5, "mean_absolute_difference_in_changes_between_members_as_percent_of_their_mean_size": 0.0}, "r²SCAN-D4 against ωB97M-V": {"on_each_member's_sign": {"agree": 2, "disagree": 0, "too_close_to_tell": 1}, "on_each_pair's_order": {"agree": 2, "disagree": 0, "too_close_to_tell": 1}, "mean_difference": 0.867, "mean_absolute_difference_as_percent_of_the_mean_size": 13.2, "mean_absolute_difference_in_changes_between_members_as_percent_of_their_mean_size": 4.4}}}, {"quantity": "the enthalpy of the fastest path's highest saddle over the free reactants at 298 K, in kJ/mol", "methods_and_checks": ["Single points in def2-TZVPD in PySCF, on ωB97X-D3(BJ) structures (or in a few cases ωB97X-V's) that the learned potential OrbMol-v2 proposed, with harmonic thermal terms. Each is one reaction of free molecules in the gas, which was listed by rule, and the pair may react faster in another way. Against measurements on small molecules, ωB97M-V missed three of our five marks. Its reaction enthalpies are off by 7 kJ/mol on average (8%) in 27 cases with no transition metal, which passed, and by 20 (24%) in 14 with one, which missed. Its 16 rates of abstraction are off threefold on average, which passed. Its 12 other rates are off twentyfold, and their changes between like cases by 106%, which missed. The worst are its only two of transition metals: Ti(NMe2)4 with NH3 is ten million times too slow, for no known reason, and Fe(CO)4 with H2, which changes spin, 20,000 times too fast. Its 20 activation energies are off by 7 kJ/mol (42%), which missed. In that order CCSD(T), which lacks that Ti case, is off by 6%, 16%, elevenfold, eightfold and 21%. Four more cases have no calculated rate. Nearly all the rates are of silanes and germanes, and none is of Mo, W, Ru, Rh or Ir, nor of an exchange between centres, a silylation, an addition to an oxo or a transfer of O."], "members": [{"member": "BBr3 + SiCl(CH3)3 → BBr2Cl + SiBr(CH3)3", "ωB97M-V": 95.4, "PW6B95-D3(BJ)": 96.4, "PBE0-D3(BJ)": 90.8, "r²SCAN-D4": 102.4}, {"member": "MoO2Br2 + SiCl(CH3)3 → MoO2BrCl + SiBr(CH3)3", "ωB97M-V": 101.5, "PW6B95-D3(BJ)": 99.6, "PBE0-D3(BJ)": 99.8, "r²SCAN-D4": 108.0}, {"member": "ScBr3 + SiCl(CH3)3 → ScBr2Cl + SiBr(CH3)3", "note": "Its own record has doubts.", "ωB97M-V": -6.5, "PW6B95-D3(BJ)": -10.0, "PBE0-D3(BJ)": -6.3, "r²SCAN-D4": -1.0}], "agreement": {"margin": 4.0, "all methods": {"on_each_member's_sign": {"agree": 2, "disagree": 0, "too_close_to_tell": 1}, "on_each_pair's_order": {"agree": 2, "disagree": 0, "too_close_to_tell": 1}}, "PW6B95-D3(BJ) against ωB97M-V": {"on_each_member's_sign": {"agree": 3, "disagree": 0}, "on_each_pair's_order": {"agree": 2, "disagree": 0, "too_close_to_tell": 1}, "mean_difference": -1.47, "mean_absolute_difference_as_percent_of_the_mean_size": 3.1, "mean_absolute_difference_in_changes_between_members_as_percent_of_their_mean_size": 4.2}, "PBE0-D3(BJ) against ωB97M-V": {"on_each_member's_sign": {"agree": 3, "disagree": 0}, "on_each_pair's_order": {"agree": 3, "disagree": 0}, "mean_difference": -2.03, "mean_absolute_difference_as_percent_of_the_mean_size": 3.2, "mean_absolute_difference_in_changes_between_members_as_percent_of_their_mean_size": 4.4}, "r²SCAN-D4 against ωB97M-V": {"on_each_member's_sign": {"agree": 2, "disagree": 0, "too_close_to_tell": 1}, "on_each_pair's_order": {"agree": 3, "disagree": 0}, "mean_difference": 6.33, "mean_absolute_difference_as_percent_of_the_mean_size": 9.3, "mean_absolute_difference_in_changes_between_members_as_percent_of_their_mean_size": 1.4}}}]}